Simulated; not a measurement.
{"formula": "Sr5P4", "space_group": "Cmce", "property": "band gap", "method": {"name": "HSE06, without phonons or spin–orbit coupling, but for the values that name the coupling", "program": "dft", "known_error": "In our tests on 150 semiconductors to which it gave 1 to 4 eV, HSE06 missed the measured gap by 0.3 eV on average, and was up to about 1 eV too narrow in ionic ones."}, "notes": ["HSE06's band edges were sought on its k-mesh, at points where the ground state's bands lie at or near their edges, and where its own levels pointed to a narrower gap. So a place that symmetry doesn't fix is usually taken from those bands, and is only rough.", "Coordinates of k are in the reciprocal axes of the conventional cell."], "structure": {"cell": {"a": 15.725, "b": 7.917, "c": 7.963}, "sites": [["Sr", "4a", 0, 0, 0], ["Sr", "16g", 0.147, 0.1687, 0.3364], ["P", "8d", 0.1964, 0, 0], ["P", "8f", 0, 0.103, 0.6025]], "relaxed_in": "r²SCAN+rVV10", "starting_structure": "a guess, made by putting other elements into another crystal's structure, and relaxing or resizing it with learned potentials"}, "values": {"band_gap_eV": 1.49, "gap_type": "indirect", "valence_top_at": "Γ", "conduction_bottom_at": "zone-boundary point k = (0, 0, 0.5)", "least_direct_gap_eV": 1.85, "least_direct_gap_at": "near k = (0, 0.23, 0.18)", "band_gap_with_spin_orbit_eV": 1.49}, "ground_state": {"method": "r²SCAN+rVV10", "program": "dft", "energy_above_hull_meV_per_atom": 0, "band_gap_eV": 1.03, "magnetic_order": "none"}, "notes_on_the_results": {"notes": ["Spin–orbit coupling doesn't change the gap in r²SCAN on this structure, and so is taken not to change HSE06's.", "The remaining notes are on the crystal's structure and ground state.", "The crystal's relaxation began in space group Pnma with 36 atoms in the primitive cell, and ended within 0.03 Å of the higher symmetry of space group Cmce."]}, "run_times": {"this_property": ["HSE06 single point with band energies (18 atoms, 36 k-points, bands at 5 k-points): 22 s on 32 vCPUs (AMD EPYC).", "r²SCAN single point, 2 runs (18 atoms): 12 s (3×3×3 k-mesh) and 23 s (90 k-points) on 4 vCPUs (AMD EPYC).", "r²SCAN single point with band energies, 2 runs (18 atoms, 3×3×3 k-mesh): 10 s (bands at 37 k-points) and 11 s (bands at 52 k-points) on 16 vCPUs (AMD EPYC).", "r²SCAN single point with band energies (18 atoms, 3×3×3 k-mesh, bands at 11 k-points): 14 s on 4 vCPUs (AMD EPYC).", "r²SCAN+SOC single point with band energies (18 atoms, 3×3×3 k-mesh, with a search for the band edges over many further k-points): 17 s on 16 vCPUs (AMD EPYC).", "Together these used 25 vCPU-minutes.", "Of these, the runs added for a study of the band edges with spin–orbit coupling (methods run: r²SCAN, r²SCAN+SOC) used 13 vCPU-minutes.", "A calculation may also rest on runs that weren't added for it."]}}